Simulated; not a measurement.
{"formula": "La4SiO8", "space_group": "Pnma", "property": "lattice thermal conductivity", "of": {"temperature_K": 300}, "method": {"name": "the phonons' Boltzmann equation with three-phonon, four-phonon and isotope scattering, and wave-like tunnelling between branches, on forces from r²SCAN", "program": "The DFT code, phono3py 4.13 and FourPhonon 1.3, with our own scripts for the force constants", "known_error": "In our test of r²SCAN near 300 K on 44 crystals that are bonded in three dimensions, it lay typically 13% above single crystals' measured values and 50% above polycrystals', and one in ten was off by a factor of 2."}, "notes": ["The crystal is taken as perfectly ordered, and any mixing of its elements on one kind of site, as in a solid solution, would usually lower the conductivity, and greatly if their masses differ widely.", "The conductivity is a mean over directions, for the perfect lattice as it is at 0 K, whether or not that survives to this temperature.", "The force constants were fitted to the forces in 36 randomly displaced supercells, with Born charges found by perturbation theory with r²SCAN.", "The strongest bonds set the cubic forces' share, which says little of a loosely held atom.", "The carriers' medians are weighted by the heat that each mode carries, and that of the free path needn't be the product of the other two. These medians follow whichever modes still carry the heat, so more scattering can raise them.", "Branches are counted from the lowest at each wavevector.", "The phonons' mesh has 75 wavevectors, and a listed mode's share of the heat is that of all its equivalent wavevectors together. The modes nearest Γ also stand for the longer waves that the mesh misses, so their shares, and those of the lowest frequencies, depend on the mesh.", "Tunnelling between branches is in the conductivity, and is left out of the shares of the heat and of the medians.", "An element's sites are numbered in the order in which the structure lists them.", "Wavevectors q are in the reciprocal axes of the conventional cell.", "The remaining notes are on the crystal's structure and ground state.", "The gap in r²SCAN is typically 20 to 30% too narrow, by our tests."], "structure": {"cell": {"a": 18.127, "b": 7.642, "c": 5.795}, "sites": [["La", "4c", 0.0095, 0.25, 0.0124], ["La", "4c", 0.2185, 0.25, 0.0275], ["La", "8d", 0.1053, 0.0085, 0.514], ["Si", "4c", 0.3082, 0.25, 0.4927], ["O", "4c", 0.1166, 0.25, 0.2592], ["O", "4c", 0.1246, 0.25, 0.7688], ["O", "4c", 0.3386, 0.25, 0.7605], ["O", "4c", 0.3764, 0.25, 0.3014], ["O", "8d", 0.0043, 0.5148, 0.26], ["O", "8d", 0.2409, 0.5747, 0.9328]], "relaxed_in": "r²SCAN", "starting_structure": "a guess, made by putting other elements into another crystal's structure, and relaxing or resizing it with learned potentials"}, "values": {"conductivity_W_per_m_K": 2.2, "conductivity_by_axis_W_per_m_K": {"a": 1.5, "b": 2.4, "c": 2.7}, "isotopically_pure_conductivity_W_per_m_K": 2.2, "conductivity_in_100_nm_grains_W_per_m_K": 1.8, "conductivity_by_axis_within_one_100_nm_grain_W_per_m_K": {"a": 1.3, "b": 1.9, "c": 2.3}, "frequency_below_which_heat_is_carried_in_100_nm_grains_cm-1": {"50%": 67, "90%": 295}, "percent_of_heat_by_the_lowest_three_branches_in_100_nm_grains": 33, "lattice_thermal_diffusivity_mm2_per_s": 1.0, "isochoric_heat_capacity_MJ_per_m3_K": 2.13, "heat_carriers": {"median_free_path_nm": 13, "median_speed_km_per_s": 2.3, "median_lifetime_ps": 4.9, "percent_of_heat_capacity_that_carries_half_the_heat": 1.1}, "frequency_below_which_heat_is_carried_cm-1": {"50%": 60, "90%": 256}, "percent_of_heat_by_frequency_cm-1": {"0 to 50": 42, "50 to 100": 33, "100 to 150": 9, "150 to 200": 4, "200 to 250": 1, "250 to 300": 3, "300 to 350": 2, "350 to 400": 1, "over 400": 4}, "percent_of_heat_by_branch": {"1": 16, "2": 18, "3": 5, "4": 5, "5": 9, "6": 2, "7 to 156": 44}, "modes_that_carry_the_most_heat": [{"branch": 5, "at": "q = (0, 1/5, 0)", "equivalent_wavevectors": 2, "frequency_cm-1": 49, "speed_km_per_s": 5.3, "lifetime_ps": 12, "percent_of_heat": 4.9}, {"branch": 2, "at": "q = (0, 1/5, 0)", "equivalent_wavevectors": 2, "frequency_cm-1": 25, "speed_km_per_s": 2.8, "lifetime_ps": 33, "percent_of_heat": 3.8}, {"branch": 8, "at": "q = (0, 0, 1/5)", "equivalent_wavevectors": 2, "frequency_cm-1": 67, "speed_km_per_s": 4.9, "lifetime_ps": 6.5, "percent_of_heat": 3.2}, {"branch": 1, "at": "q = (1/3, 0, 0)", "equivalent_wavevectors": 2, "frequency_cm-1": 16, "speed_km_per_s": 2.6, "lifetime_ps": 44, "percent_of_heat": 2.8}, {"branch": 2, "at": "q = (1/3, 1/5, 0)", "equivalent_wavevectors": 4, "frequency_cm-1": 29, "speed_km_per_s": 2.5, "lifetime_ps": 18, "percent_of_heat": 2.8}, {"branch": 2, "at": "q = (1/3, 0, 1/5)", "equivalent_wavevectors": 4, "frequency_cm-1": 35, "speed_km_per_s": 2.5, "lifetime_ps": 13, "percent_of_heat": 2.6}, {"branch": 5, "at": "q = (1/3, 1/5, 0)", "equivalent_wavevectors": 4, "frequency_cm-1": 57, "speed_km_per_s": 4.5, "lifetime_ps": 4.9, "percent_of_heat": 2.4}, {"branch": 1, "at": "q = (0, 0, 1/5)", "equivalent_wavevectors": 2, "frequency_cm-1": 31, "speed_km_per_s": 2.6, "lifetime_ps": 17, "percent_of_heat": 2.4}], "heat_capacity_weighted_anharmonic_linewidth_percent_of_frequency": 2.3, "cubic_forces_at_classical_thermal_displacements_percent_of_harmonic": 15, "four_phonon_percent_of_heat_carrying_phonons_scattering": 8, "tunnelling_percent_of_conductivity": 22}, "ground_state": {"method": "r²SCAN", "program": "dft", "energy_above_hull_meV_per_atom": 0, "magnetic_order": "none"}, "notes_on_the_results": {"notes": ["The conductivity would be 9% higher without four-phonon scattering, and unchanged in the relaxation-time approximation.", "Our own correction for the longest sound waves, which phono3py's mesh samples poorly, gives 13% of the conductivity.", "The grains' walls are taken to scatter every phonon. The conductivity in grains includes 0.47 W/(m K) of tunnelling, which was calculated again with the walls' scattering added to the modes' widths. The values by axis within one grain include tunnelling.", "Tunnelling isn't calculated again for the mean values without four-phonon scattering and with one isotope of each element, but is held at 0.47 W/(m K).", "By the fitted force constants, the lowest optical mode at Γ is 42 cm⁻¹, moving the atoms mostly along b, with 85% of its kinetic energy on La (49% on La3 and 25% on La1) and 14% on O; and the lowest mode of the waves that double the cell, at q = (1/2, 0, 0), is 24 cm⁻¹, moving the atoms mostly along c, with 80% of its kinetic energy on La (40% on La3 and 20% on La1) and 17% on O. Under 40 cm⁻¹ the fit can be off by tens of cm⁻¹, and can hide a weak instability. A mode can be low because its atoms are heavy, so these shares needn't show which atom is held most loosely.", "A separate calculation of its harmonic spectrum, by frozen waves, found no imaginary mode at its own wavevectors."]}, "run_times": {"this_property": ["Drawing of randomly displaced supercells: 5 s on 4 vCPUs (AMD EPYC).", "r²SCAN single point, 40 runs: from 26 s (156 atoms, 2 k-points) to 2.8 min (260 atoms, 3 k-points) on 16 vCPUs (AMD EPYC), summing to 53 min.", "r²SCAN DFPT permittivity and Born charges with their ground state (52 atoms, 12 k-points, further k-points of its own for the field's response): 57 s on 16 vCPUs (AMD EPYC).", "phono3py and FourPhonon, phonon Boltzmann transport with three-phonon scattering and randomly sampled four-phonon processes, after a fit of force constants to given forces (52 atoms, 75 three-phonon q-points): 9.2 min on 16 vCPUs (Intel Xeon).", "Together these used 17 vCPU-hours."]}}